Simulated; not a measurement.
{"material": "P6₃/mmc Hf(0001) on I-42m Cu₂CdGeTe₄(103)", "family": "metals on semiconductors and insulators", "design": {"substrate": "Cu2CdGeTe4", "film": "Hf", "fit": 1}, "method": "One abrupt interface between two stoichiometric slabs in vacuum, at 0 K, with the film strained to the substrate. Indices are on the axes of each space group's standard setting. Each crystal was relaxed beforehand in r²SCAN+rVV10 in VASP. The learned potential PET-MAD ranked its faces and endings, and with D3 chose the arrangement, and but for magnetic metals and some other magnets set the film's thinning and inner displacements and each slab's far face, which DFT holds as they are. r²SCAN+rVV10 in our DFT code (PAW, 480 eV, dipole correction) relaxed up to 6 Å on each side of the interface, and the same atoms of each slab alone, for up to three pairs of endings. The values are those of the pair with the highest work of separation less the cost of its two cuts, which is the potential's less what the bare slabs gain in DFT. Band edges are those of the unstrained bulk crystals in HSE06, plus any spin–orbit shift from r²SCAN in VASP, lined up by the atoms' potentials in each slab's middle, and followed to the interface along any field there.", "check_against_measurements": {"summary": "The barriers were compared with published measurements on 249 pairs, whatever face was measured and with a pair's two barriers related by its measured gap, and were 0.45 eV off for electrons and 0.53 for holes (root mean square), with the largest misses on wide gaps. Their differences between two substrates under one metal beat predicting none, though for electrons only narrowly without the gaps of over 5 eV, but those between two metals on one substrate didn't: they were 0.44 eV off against 0.38, though 70% of those measured at 0.2 eV or more had the right sign. The works were compared with those of 62 pairs, mostly from liquid drops on ceramics or glass and then raised by 28% (the median by which the solid metals' calculated surface energies exceed their liquids' measured surface tensions), and were 0.76 J/m² too high on average, most of all on nitrides, SiC and diamond, and their differences were worse than predicting none (1.04 against 0.54 J/m²). The dipole is unchecked. Where two metals' barriers were calculated to differ by 0.65 eV or more, the measured difference was typically a third of that, so a ranking of metals is the calculation's, and may not hold in real contacts. The 25 electron barriers that were calculated at 0.6 eV or less, with 1.5 eV or more for holes, were 0.5 eV too low on average. About a fifth of the library was added after this comparison: most of its magnets, ordered alloys and semimetals, every crystal of over 24 atoms, and those with Pr, Nd or a noble gas. Eleven electron barriers with those metals, seven of them Cr's, were then 0.77 eV off, or 0.43 without Cr on BN, which was 2.2 eV too low. Three more were stopped unfinished.", "properties": {"electron barrier": {"bar": "missed, with an error in a change of substrate of 0.63 eV, against a bar of 0.40 and 1.31 for predicting no change", "least_change_taken_as_resolved": "0.65 eV"}, "hole barrier": {"bar": "missed, with an error in a change of substrate of 0.80 eV, against a bar of 0.40 and 1.71 for predicting no change", "least_change_taken_as_resolved": "0.8 eV"}}, "failed": {"a barrier's change between two metals on one substrate": "an error of 0.44 eV, against a bar of 0.40 and 0.38 for predicting no change", "work of separation": "an error in a change of 1.04 J/m², against a bar of 0.45 and 0.54 for predicting no change"}}, "known_limit": "Against measurements of liquid metals on crystals with a gap, this method's works of separation did worse than predicting no change. They are those of ideal, clean faces, and can be many times the measured ones, above all on diamond, SiC and nitrides. Our DFT code often warns that a k-mesh, which is shifted off Γ, lacks the crystal's symmetry. For 107 bulk crystals with that warning, the HSE06 gaps were within 0.1 eV of VASP's. Its effect on the slabs is untested.", "warnings": ["Spin–orbit coupling may close or invert Cu₂CdGeTe₄'s gap, which these edges don't allow for, so they may be out by a few tenths of an eV.", "Nothing tests how far the two crystals would react in time, or whether this interface could be grown. Other faces, endings or oxygen contents can give very different values."], "caution": "Some of these results are doubtful; see the notes after them.", "substrate": {"formula": "Cu2CdGeTe4", "space_group": "I-42m", "lattice_lengths_A": [6.153, 6.153, 11.938], "face": "(103)", "cells_in_the_ending": 1, "outer_planes_before_relaxing": "Te, Ge at 0.6 Å, CuTe at 1.3 Å, Te at 1.8 Å", "on_the_relaxed_bare_face": "each element's outermost atom lies at a depth of 0.0 Å for Te, 1.1 Å for Ge, 2.0 Å for Cu and 2.2 Å for Cd", "hse06_gap_eV": 0.53, "r2scan_rvv10_gap_without_spin_orbit_coupling_eV": 0.16, "spin_orbit_coupling_included": true, "bare_ionisation_energy_eV": 5.05, "bare_electron_affinity_eV": 4.52}, "film": {"formula": "Hf", "space_group": "P6_3/mmc", "lattice_lengths_A": [3.183, 3.183, 5.022], "face": "(0001)", "cells_in_the_ending": 1, "outer_planes_before_relaxing": "Hf, Hf at 2.5 Å", "note": "The lattice lengths are the unstrained crystal's, and the bare levels the strained film's.", "bare_work_function_eV": 4.68}, "fit": "8 cells of Hf(0001) on 1 of Cu₂CdGeTe₄(103), with [11-20] along [010], in 67.6 Å² and 96 atoms; the film is strained by −0.3% and −3.3% in the plane and +0.7% along its normal", "values": {"electron_barrier_eV": 0.48, "hole_barrier_eV": 0.04, "work_of_separation_J_per_m2": 2.57, "shortest_distance_across_A": 2.68, "interface_dipole_eV": -0.33}, "standard_errors": {"work_of_separation_J_per_m2": 0.01, "electron_barrier_eV": 0.23, "hole_barrier_eV": 0.23, "interface_dipole_eV": 0.27, "shortest_distance_across_A": 0.02}, "definitions": {"electron_barrier_eV": "The substrate's conduction edge less the Fermi level.", "hole_barrier_eV": "The Fermi level less the substrate's valence edge.", "work_of_separation_J_per_m2": "The energy to part the interface into two relaxed slabs, with the film still strained.", "shortest_distance_across_A": "The shortest distance between an atom of the substrate and one of the film.", "interface_dipole_eV": "How far joining raises the film's levels against the substrate's, from where a common vacuum level puts them.", "standard_errors": "Rough allowances for tied endings, a field in a slab, charge in r²SCAN's bands or a semimetal's gap on the k-mesh. They aren't statistical, and leave out the method's own error."}, "search": ["the learned potential PET-MAD, with D3's dispersion, relaxed 32 placings of 2 pairs of endings, and has a work of separation of 2.59 J/m² for this one", "Cu₂CdGeTe₄ ends, before relaxing and in one cell of its face, in Te, Ge at 0.6 Å, CuTe at 1.3 Å, Te at 1.8 Å", "Hf ends, before relaxing and in one cell of its face, in Hf, Hf at 2.5 Å"], "other_endings": ["in the same DFT with Cu₂CdGeTe₄ ending in Cu, Te at 0.3 Å, Cd at 0.8 Å, Te at 1.3 Å, which ranks 0.02 J/m² behind: electron barrier 0.24 eV, hole barrier 0.29 eV, dipole +0.04 eV and work of separation 2.56 J/m², with a bare ionisation energy of 4.93 eV for Cu₂CdGeTe₄ and Hf–Cu nearest across (its joined cell's furthest atom, of Cu, moved 1.94 Å; less sure, for a rearranged joined cell, a rearranged bare slab and the start of a reaction or of mixing)", "another pair of endings ties with the first, in this ranking or in the potential's alone, so its values could have come first"], "bonding": "shortest distance across 2.68 Å (Hf–Ge, the film's atom first); contacts within 1.17 times their covalent radii and 0.7 Å of both atoms' shortest: Hf–Ge 4.4 per nm² at 2.68–2.90 Å, Hf–Cu 4.4 per nm² at 2.74–3.18 Å, Hf–Te 13.3 per nm² at 2.75–3.43 Å, Hf–Cd 4.4 per nm² at 3.23–3.33 Å", "structure": {"cell_A": [[6.153, 0.0, 0.0], [-3.076, 10.991, 0.0], [0.0, 0.0, 48.0]], "symbols": "Cu Te Cd Te Cu Te Ge Te Cu Te Cd Te Cu Te Ge Te Cu Te Cd Te Cu Te Ge Te Cu Te Cd Te Cu Te Ge Te Cu Te Cd Te Cu Te Ge Te Cu Te Cd Te Cu Te Ge Te Cu Te Cd Te Cu Te Ge Te Hf Hf Hf Hf Hf Hf Hf Hf Hf Hf Hf Hf Hf Hf Hf Hf Hf Hf Hf Hf Hf Hf Hf Hf Hf Hf Hf Hf Hf Hf Hf Hf Hf Hf Hf Hf Hf Hf Hf Hf", "substrate_atoms": 56, "positions_from_the_learned_potential_A": [[3.18, 0.49, 7.76], [1.83, 9.96, 6.97], [0.64, 7.65, 8.14], [2.09, 5.42, 7.46], [0.46, 4.26, 8.86], [1.26, 1.73, 8.57], [3.17, 10.42, 9.16], [-1.65, 8.21, 9.73], [2.82, 6.18, 9.79], [4.62, 4.32, 10.35], [3.08, 1.97, 10.76], [1.62, 10.7, 11.29], [-0.01, 8.74, 11.62], [1.45, 6.66, 11.9], [0.0, 4.56, 12.47], [1.45, 2.45, 13.06], [0.0, 0.35, 13.3], [-1.45, 9.4, 13.64], [3.08, 7.14, 14.14], [4.7, 4.88, 14.64], [3.08, 2.94, 14.98], [4.53, 0.84, 15.22], [0.0, 9.72, 15.81], [1.45, 7.61, 16.4], [0.0, 5.52, 16.65], [1.63, 3.57, 16.98], [0.0, 1.32, 17.48], [-1.45, 10.05, 17.98], [3.08, 8.1, 18.32], [-1.63, 6.01, 18.56], [3.08, 3.9, 19.15], [4.53, 1.79, 19.74], [0.0, 10.69, 19.99], [1.63, 8.74, 20.33], [0.0, 6.48, 20.82], [1.63, 4.23, 21.32], [0.0, 2.28, 21.66], [1.45, 0.19, 21.9], [3.08, 9.07, 22.49], [-1.63, 6.96, 23.09], [3.08, 4.86, 23.33], [4.7, 2.92, 23.67], [2.92, 0.86, 24.24], [1.34, 9.42, 24.4], [0.18, 7.22, 24.93], [1.67, 5.24, 25.44], [-0.29, 3.46, 26.1], [1.2, 1.13, 26.44], [2.88, 10.05, 26.23], [-1.67, 8.09, 26.52], [3.0, 6.19, 28.1], [3.55, 2.92, 28.69], [2.3, 0.46, 28.74], [1.59, 9.68, 28.59], [-1.31, 9.03, 28.88], [0.1, 5.79, 28.77], [4.54, 1.72, 41.03], [-0.07, 2.68, 38.58], [4.54, 1.7, 36.01], [-0.06, 2.64, 33.5], [4.56, 1.58, 30.94], [-0.08, 4.47, 41.03], [1.47, 5.43, 38.58], [-0.07, 4.45, 36.01], [1.4, 5.46, 33.4], [-0.25, 4.28, 31.07], [1.46, 1.72, 41.03], [3.0, 2.68, 38.58], [1.47, 1.7, 36.01], [3.04, 2.72, 33.39], [1.48, 1.75, 30.99], [3.0, 4.47, 41.03], [4.54, 5.43, 38.58], [3.0, 4.45, 36.01], [4.48, 5.43, 33.46], [2.81, 4.57, 30.88], [-1.61, 7.22, 41.03], [-0.07, 8.18, 38.58], [-1.61, 7.2, 36.01], [-0.08, 8.16, 33.44], [-1.6, 7.13, 30.92], [1.46, 7.22, 41.03], [3.0, 8.18, 38.58], [1.47, 7.2, 36.01], [3.0, 8.17, 33.4], [1.51, 7.33, 30.77], [3.0, 9.97, 41.03], [-1.61, 10.92, 38.58], [3.0, 9.94, 36.01], [-1.57, 10.94, 33.49], [3.13, 10.02, 30.96], [-0.08, 9.97, 41.03], [1.47, 10.92, 38.58], [-0.07, 9.94, 36.01], [1.5, 10.91, 33.5], [-0.02, 9.98, 31.04]], "relaxed_positions_A": [[3.18, 0.49, 7.76], [1.83, 9.96, 6.97], [0.64, 7.65, 8.14], [2.09, 5.42, 7.46], [0.46, 4.26, 8.86], [1.26, 1.73, 8.57], [3.17, 10.42, 9.16], [-1.65, 8.21, 9.73], [2.82, 6.18, 9.79], [4.62, 4.32, 10.35], [3.08, 1.97, 10.76], [1.62, 10.7, 11.29], [-0.01, 8.74, 11.62], [1.45, 6.66, 11.9], [0.0, 4.56, 12.47], [1.45, 2.45, 13.06], [0.0, 0.35, 13.3], [-1.45, 9.4, 13.64], [3.08, 7.14, 14.14], [4.7, 4.88, 14.64], [3.08, 2.94, 14.98], [4.53, 0.84, 15.22], [0.0, 9.72, 15.81], [1.45, 7.61, 16.4], [0.0, 5.52, 16.65], [1.63, 3.57, 16.98], [0.0, 1.32, 17.48], [-1.45, 10.05, 17.98], [3.08, 8.1, 18.32], [-1.63, 6.01, 18.56], [3.08, 3.9, 19.15], [4.53, 1.79, 19.74], [0.0, 10.69, 19.99], [1.63, 8.74, 20.33], [0.0, 6.48, 20.82], [1.63, 4.23, 21.32], [0.0, 2.28, 21.66], [1.45, 0.19, 21.9], [3.08, 9.07, 22.49], [-1.63, 6.96, 23.09], [3.08, 4.86, 23.33], [4.7, 2.92, 23.67], [2.88, 0.89, 24.25], [1.34, 9.45, 24.42], [0.19, 7.23, 24.9], [1.67, 5.25, 25.43], [-0.29, 3.47, 26.09], [1.19, 1.13, 26.5], [2.93, 10.02, 26.23], [-1.62, 8.08, 26.58], [3.01, 6.17, 28.09], [3.65, 2.92, 28.65], [2.51, 0.53, 28.73], [1.59, 9.61, 28.58], [-1.47, 9.23, 28.89], [0.14, 5.75, 28.77], [4.48, 1.72, 41.02], [-0.13, 2.68, 38.58], [4.49, 1.7, 36.0], [-0.12, 2.62, 33.47], [4.5, 1.58, 30.97], [-0.13, 4.47, 41.02], [1.41, 5.42, 38.58], [-0.13, 4.44, 36.0], [1.36, 5.46, 33.37], [-0.28, 4.3, 31.07], [1.41, 1.72, 41.02], [2.95, 2.68, 38.58], [1.41, 1.7, 36.0], [2.96, 2.72, 33.36], [1.43, 1.7, 30.96], [2.94, 4.47, 41.02], [4.49, 5.42, 38.58], [2.95, 4.44, 36.0], [4.42, 5.42, 33.44], [2.78, 4.55, 30.87], [-1.67, 7.22, 41.02], [-0.13, 8.17, 38.58], [-1.67, 7.19, 36.0], [-0.14, 8.13, 33.42], [-1.64, 7.14, 30.9], [1.41, 7.22, 41.02], [2.95, 8.17, 38.58], [1.41, 7.19, 36.0], [2.95, 8.16, 33.38], [1.48, 7.28, 30.82], [2.94, 9.96, 41.02], [-1.67, 10.92, 38.58], [2.95, 9.94, 36.0], [-1.63, 10.94, 33.48], [3.04, 10.01, 31.01], [-0.13, 9.96, 41.02], [1.41, 10.92, 38.58], [-0.13, 9.94, 36.0], [1.44, 10.92, 33.51], [-0.05, 9.96, 31.04]], "largest_force_eV_per_A": 0.064}, "notes_on_the_results": {"warnings": ["The Fermi level has reached r²SCAN's own valence band, whose carriers hold it back, so the barriers are less sure. The edges are read just behind the relaxed atoms.", "The joined cell has rearranged, moving an atom of Te in Cu₂CdGeTe₄ by 1.7 Å, and another search could end elsewhere.", "The crystals have begun to react or mix, and the values include that. These atoms have lost at least half of their shortest bonds to their own crystal, and are bonded to the other: 1 Te of Cu₂CdGeTe₄ (from Ge to Hf)."]}, "run_times": ["structure search with the learned potential PET-MAD and D3 (96 atoms): 173 s on 16 vCPUs (Intel Xeon).", "r²SCAN+rVV10 potentials and edges of a bulk crystal in our DFT code (8 atoms): 7 s on 16 vCPUs (AMD EPYC).", "HSE06 band edges of a bulk crystal in our DFT code (8 atoms): 37 s on 16 vCPUs (AMD EPYC).", "r²SCAN+rVV10 relaxation of a slab in our DFT code, 5 runs (40 to 96 atoms): 160 to 923 s each on 16 vCPUs (Intel Xeon).", "r²SCAN+rVV10 single point of a slab in our DFT code, 5 runs (40 to 96 atoms): 117 to 861 s each on 16 vCPUs (Intel Xeon)."]}